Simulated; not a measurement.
{"material": "P4/mcc NbTe₄(100) on P4₂/mnm SnO₂(110)", "family": "metals on semiconductors and insulators", "design": {"substrate": "SnO2", "film": "NbTe4", "fit": 1}, "method": "One abrupt interface between two stoichiometric slabs in vacuum, at 0 K, with the film strained to the substrate. Indices are on the axes of each space group's standard setting. Each crystal was relaxed beforehand in r²SCAN+rVV10 in VASP. The learned potential PET-MAD ranked its faces and endings, and with D3 chose the arrangement, and but for magnetic metals and some other magnets set the film's thinning and inner displacements and each slab's far face, which DFT holds as they are. r²SCAN+rVV10 in our DFT code (PAW, 480 eV, dipole correction) relaxed up to 6 Å on each side of the interface, and the same atoms of each slab alone, for up to three pairs of endings. The values are those of the pair with the highest work of separation less the cost of its two cuts, which is the potential's less what the bare slabs gain in DFT. Band edges are those of the unstrained bulk crystals in HSE06, plus any spin–orbit shift from r²SCAN in VASP, lined up by the atoms' potentials in each slab's middle, and followed to the interface along any field there.", "check_against_measurements": {"summary": "The barriers were compared with published measurements on 249 pairs, whatever face was measured and with a pair's two barriers related by its measured gap, and were 0.45 eV off for electrons and 0.53 for holes (root mean square), with the largest misses on wide gaps. Their differences between two substrates under one metal beat predicting none, though for electrons only narrowly without the gaps of over 5 eV, but those between two metals on one substrate didn't: they were 0.44 eV off against 0.38, though 70% of those measured at 0.2 eV or more had the right sign. The works were compared with those of 62 pairs, mostly from liquid drops on ceramics or glass and then raised by 28% (the median by which the solid metals' calculated surface energies exceed their liquids' measured surface tensions), and were 0.76 J/m² too high on average, most of all on nitrides, SiC and diamond, and their differences were worse than predicting none (1.04 against 0.54 J/m²). The dipole is unchecked. Where two metals' barriers were calculated to differ by 0.65 eV or more, the measured difference was typically a third of that, so a ranking of metals is the calculation's, and may not hold in real contacts. The 25 electron barriers that were calculated at 0.6 eV or less, with 1.5 eV or more for holes, were 0.5 eV too low on average. About a fifth of the library was added after this comparison: most of its magnets, ordered alloys and semimetals, every crystal of over 24 atoms, and those with Pr, Nd or a noble gas. Eleven electron barriers with those metals, seven of them Cr's, were then 0.77 eV off, or 0.43 without Cr on BN, which was 2.2 eV too low. Three more were stopped unfinished.", "properties": {"electron barrier": {"bar": "missed, with an error in a change of substrate of 0.63 eV, against a bar of 0.40 and 1.31 for predicting no change", "least_change_taken_as_resolved": "0.65 eV"}, "hole barrier": {"bar": "missed, with an error in a change of substrate of 0.80 eV, against a bar of 0.40 and 1.71 for predicting no change", "least_change_taken_as_resolved": "0.8 eV"}}, "failed": {"a barrier's change between two metals on one substrate": "an error of 0.44 eV, against a bar of 0.40 and 0.38 for predicting no change", "work of separation": "an error in a change of 1.04 J/m², against a bar of 0.45 and 0.54 for predicting no change"}}, "known_limit": "Against measurements of liquid metals on crystals with a gap, this method's works of separation did worse than predicting no change. They are those of ideal, clean faces, and can be many times the measured ones, above all on diamond, SiC and nitrides.", "warnings": ["Nothing tests how far the two crystals would react in time, or whether this interface could be grown. Other faces, endings or oxygen contents can give very different values."], "caution": "Some of these results are doubtful; see the notes after them.", "substrate": {"formula": "SnO2", "space_group": "P4_2/mnm", "lattice_lengths_A": [4.752, 4.752, 3.205], "face": "(110)", "cells_in_the_ending": 1, "outer_planes_before_relaxing": "O, Sn₂O₂ at 1.3 Å, O at 2.6 Å", "on_the_relaxed_bare_face": "each element's outermost atom lies at a depth of 0.0 Å for O and 1.2 Å for Sn", "hse06_gap_eV": 2.85, "r2scan_rvv10_gap_without_spin_orbit_coupling_eV": 1.75, "spin_orbit_coupling_included": true, "bare_ionisation_energy_eV": 9.12, "bare_electron_affinity_eV": 6.27}, "film": {"formula": "NbTe4", "space_group": "P4/mcc", "lattice_lengths_A": [6.55, 6.55, 6.895], "face": "(100)", "cells_in_the_ending": 1, "outer_planes_before_relaxing": "Te₂, Te₂ at 1.2 Å, Nb₂ at 2.1 Å", "on_the_relaxed_bare_face": "each element's outermost atom lies at a depth of 0.0 Å for Te and 2.2 Å for Nb", "note": "The lattice lengths are the unstrained crystal's, and the bare levels the strained film's.", "bare_work_function_eV": 4.88}, "fit": "1 cell of NbTe₄(100) on 2 of SnO₂(110), with [010] along [001], in 43.1 Å² and 92 atoms; the film is strained by −2.1% and −2.5% in the plane and +0.7% along its normal", "values": {"electron_barrier_eV": -0.3, "hole_barrier_eV": 3.16, "work_of_separation_J_per_m2": 0.65, "shortest_distance_across_A": 2.16, "interface_dipole_eV": -1.08}, "standard_errors": {"electron_barrier_eV": 0.3, "hole_barrier_eV": 0.3, "interface_dipole_eV": 0.3}, "definitions": {"electron_barrier_eV": "The substrate's conduction edge less the Fermi level.", "hole_barrier_eV": "The Fermi level less the substrate's valence edge.", "work_of_separation_J_per_m2": "The energy to part the interface into two relaxed slabs, with the film still strained.", "shortest_distance_across_A": "The shortest distance between an atom of the substrate and one of the film.", "interface_dipole_eV": "How far joining raises the film's levels against the substrate's, from where a common vacuum level puts them.", "standard_errors": "Rough allowances for tied endings, a field in a slab, charge in r²SCAN's bands or a semimetal's gap on the k-mesh. They aren't statistical, and leave out the method's own error."}, "search": ["the learned potential PET-MAD, with D3's dispersion, relaxed 32 placings, and has a work of separation of 0.62 J/m² for this one", "SnO₂ ends, before relaxing and in one cell of its face, in O, Sn₂O₂ at 1.3 Å, O at 2.6 Å", "NbTe₄ ends, before relaxing and in one cell of its face, in Te₂, Te₂ at 1.2 Å, Nb₂ at 2.1 Å"], "other_endings": [], "bonding": "shortest distance across 2.16 Å (Te–O, the film's atom first); contacts within 1.17 times their covalent radii and 0.7 Å of both atoms' shortest: Te–O 2.3 per nm² at 2.16 Å, Te–Sn 2.3 per nm² at 3.04 Å", "structure": {"cell_A": [[6.41, 0.0, 0.0], [0.0, 6.72, 0.0], [0.0, 0.0, 46.08]], "symbols": "O Sn Sn O O O O Sn Sn O O O O Sn Sn O O O O Sn Sn O O O O Sn Sn O O O O Sn Sn O O O O Sn Sn O O O O Sn Sn O O O O Sn Sn O O O O Sn Sn O O O O Sn Sn O O O O Sn Sn O O O Te Te Te Te Nb Nb Te Te Te Te Te Te Te Te Nb Nb Te Te Te Te", "substrate_atoms": 72, "positions_from_the_learned_potential_A": [[6.41, 0.0, 7.02], [6.41, 3.36, 8.45], [1.6, 6.72, 8.18], [1.6, 2.11, 8.19], [1.6, 4.6, 8.19], [0.0, 6.72, 9.63], [6.41, 3.36, 10.44], [6.41, 6.72, 11.68], [1.6, 3.36, 11.76], [1.6, 5.4, 11.72], [1.6, 1.31, 11.72], [0.0, 3.36, 13.02], [0.0, 0.0, 13.77], [0.0, 3.36, 15.08], [1.6, 0.0, 15.08], [1.6, 2.05, 15.08], [1.6, 4.67, 15.08], [0.0, 0.0, 16.38], [0.0, 3.36, 17.13], [0.0, 0.0, 18.44], [1.6, 3.36, 18.44], [1.6, 5.41, 18.44], [1.6, 1.31, 18.44], [0.0, 3.36, 19.74], [0.0, 0.0, 20.49], [6.41, 3.36, 21.77], [1.61, 0.0, 21.75], [1.61, 2.05, 21.83], [1.61, 4.67, 21.83], [0.01, 6.72, 23.05], [6.4, 3.37, 23.81], [0.0, 0.01, 25.03], [1.55, 3.37, 25.16], [1.58, 5.45, 25.32], [1.58, 1.28, 25.31], [0.0, 3.36, 26.44], [3.2, 0.0, 7.02], [3.2, 3.36, 8.45], [4.81, 6.72, 8.18], [4.81, 2.11, 8.19], [4.81, 4.6, 8.19], [3.21, 6.72, 9.63], [3.2, 3.36, 10.44], [3.2, 6.72, 11.68], [4.81, 3.36, 11.76], [4.81, 5.4, 11.72], [4.81, 1.31, 11.72], [3.2, 3.36, 13.02], [3.2, 0.0, 13.77], [3.2, 3.36, 15.08], [4.81, 0.0, 15.08], [4.81, 2.05, 15.08], [4.81, 4.67, 15.08], [3.2, 0.0, 16.38], [3.2, 3.36, 17.13], [3.2, 0.0, 18.44], [4.81, 3.36, 18.44], [4.81, 5.41, 18.44], [4.81, 1.31, 18.44], [3.2, 3.36, 19.74], [3.2, 0.0, 20.49], [3.21, 3.36, 21.8], [4.8, 0.0, 21.76], [4.8, 2.05, 21.83], [4.8, 4.67, 21.82], [3.2, 6.72, 23.13], [3.21, 3.37, 23.92], [3.2, 0.01, 25.17], [4.84, 3.37, 25.21], [4.83, 5.45, 25.25], [4.83, 1.28, 25.23], [3.17, 3.37, 26.52], [2.66, 0.03, 39.06], [3.95, 3.39, 39.06], [5.37, 0.03, 37.98], [1.25, 3.39, 37.98], [3.31, 1.71, 36.83], [3.31, 5.07, 36.83], [1.17, 0.03, 35.94], [5.45, 3.39, 35.94], [4.34, 0.02, 34.69], [2.27, 3.39, 34.69], [2.34, 0.03, 32.59], [4.24, 3.38, 32.58], [5.47, 0.03, 31.3], [1.17, 3.39, 31.29], [3.29, 1.68, 30.42], [3.29, 5.1, 30.43], [1.19, 0.03, 29.34], [5.3, 3.39, 29.38], [4.02, 0.03, 28.14], [2.26, 3.39, 28.43]], "relaxed_positions_A": [[6.41, 0.0, 7.02], [6.41, 3.36, 8.45], [1.6, 6.72, 8.18], [1.6, 2.11, 8.19], [1.6, 4.6, 8.19], [0.0, 6.72, 9.63], [6.41, 3.36, 10.44], [6.41, 6.72, 11.68], [1.6, 3.36, 11.76], [1.6, 5.4, 11.72], [1.6, 1.31, 11.72], [0.0, 3.36, 13.02], [0.0, 0.0, 13.77], [0.0, 3.36, 15.08], [1.6, 0.0, 15.08], [1.6, 2.05, 15.08], [1.6, 4.67, 15.08], [0.0, 0.0, 16.38], [0.0, 3.36, 17.13], [0.0, 0.0, 18.44], [1.6, 3.36, 18.44], [1.6, 5.41, 18.44], [1.6, 1.31, 18.44], [0.0, 3.36, 19.74], [0.0, 0.0, 20.49], [6.41, 3.36, 21.78], [1.62, 0.0, 21.77], [1.61, 2.05, 21.81], [1.61, 4.67, 21.8], [0.01, 6.72, 23.06], [6.4, 3.37, 23.81], [-0.0, 0.0, 25.04], [1.56, 3.36, 25.17], [1.57, 5.45, 25.28], [1.57, 1.28, 25.28], [0.0, 3.36, 26.44], [3.2, 0.0, 7.02], [3.2, 3.36, 8.45], [4.81, 6.72, 8.18], [4.81, 2.11, 8.19], [4.81, 4.6, 8.19], [3.21, 6.72, 9.63], [3.2, 3.36, 10.44], [3.2, 6.72, 11.68], [4.81, 3.36, 11.76], [4.81, 5.4, 11.72], [4.81, 1.31, 11.72], [3.2, 3.36, 13.02], [3.2, 0.0, 13.77], [3.2, 3.36, 15.08], [4.81, 0.0, 15.08], [4.81, 2.05, 15.08], [4.81, 4.67, 15.08], [3.2, 0.0, 16.38], [3.2, 3.36, 17.13], [3.2, 0.0, 18.44], [4.81, 3.36, 18.44], [4.81, 5.41, 18.44], [4.81, 1.31, 18.44], [3.2, 3.36, 19.74], [3.2, 0.0, 20.49], [3.2, 3.36, 21.81], [4.79, 0.0, 21.78], [4.8, 2.05, 21.8], [4.8, 4.67, 21.8], [3.19, 6.72, 23.14], [3.2, 3.36, 23.9], [3.2, 0.0, 25.21], [4.84, 3.36, 25.22], [4.83, 5.44, 25.2], [4.83, 1.29, 25.19], [3.18, 3.36, 26.5], [2.66, 0.03, 39.14], [3.95, 3.39, 39.14], [5.36, 0.02, 38.05], [1.24, 3.39, 38.05], [3.3, 1.71, 36.9], [3.3, 5.07, 36.9], [1.16, 0.02, 36.01], [5.44, 3.39, 36.01], [4.34, 0.02, 34.77], [2.27, 3.39, 34.77], [2.37, 0.02, 32.62], [4.22, 3.38, 32.61], [5.48, 0.02, 31.32], [1.19, 3.38, 31.31], [3.31, 1.66, 30.44], [3.31, 5.11, 30.44], [1.19, 0.02, 29.36], [5.31, 3.38, 29.4], [4.05, 0.02, 28.13], [2.28, 3.38, 28.46]], "largest_force_eV_per_A": 0.036}, "notes_on_the_results": {"warnings": ["The Fermi level has reached r²SCAN's own conduction band, whose carriers hold it back, so the barriers are less sure. The edges are read just behind the relaxed atoms.", "A negative barrier's size isn't reliable, since the edges were corrected after the charge had settled, and the k-mesh misses the band's extremum. It means that there is little or no barrier, and that the other is about the gap."]}, "run_times": ["structure search with the learned potential PET-MAD and D3 (92 atoms): 193 s on 16 vCPUs (Intel Xeon).", "r²SCAN+rVV10 potentials and edges of a bulk crystal in our DFT code (6 atoms): 6 s on 16 vCPUs (Intel Xeon).", "HSE06 band edges of a bulk crystal in our DFT code (6 atoms): 5 s on 16 vCPUs (AMD EPYC).", "r²SCAN+rVV10 relaxation of a slab in our DFT code, 3 runs (20 to 92 atoms): 25 to 426 s each on 16 vCPUs (AMD EPYC).", "r²SCAN+rVV10 single point of a slab in our DFT code, 3 runs (20 to 92 atoms): 20 to 241 s each on 16 vCPUs (AMD EPYC, Intel Xeon)."]}